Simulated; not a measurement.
{"material": "Cc Cu₂SiSe₃(010) on R-3m NaInSe₂(10-14)", "family": "junctions of semiconductors and insulators", "design": {"substrate": "NaInSe2", "film": "Cu2SiSe3", "fit": 1}, "method": "One abrupt interface between two stoichiometric slabs in vacuum, at 0 K, with the film strained to the substrate. Indices are on the axes of each space group's standard setting. Each crystal was relaxed beforehand in r²SCAN+rVV10 in VASP. The learned potential PET-MAD ranked its faces and endings, and with D3 chose the arrangement, and but for magnetic metals and some other magnets set the film's thinning and inner displacements and each slab's far face, which DFT holds as they are. r²SCAN+rVV10 in our DFT code (PAW, 480 eV, dipole correction) relaxed up to 6 Å on each side of the interface, and the same atoms of each slab alone, for up to three pairs of endings. The values are those of the pair with the highest work of separation less the cost of its two cuts, which is the potential's less what the bare slabs gain in DFT. Band edges are those of the unstrained bulk crystals in HSE06, plus any spin–orbit shift from r²SCAN in VASP, lined up by the atoms' potentials in each slab's middle, and followed to the interface along any field there.", "check_against_measurements": {"summary": "The valence offsets were compared with published measurements on 103 pairs, whatever face was measured, and the conduction offsets on 40, many of them derived from measured gaps. They were 0.91 and 0.93 eV off (root mean square). Half of the valence offsets were within 0.38 eV, but 19 missed by over 1 eV, and the worst by 3.9 eV. Sorted afterwards, those with a face that is said to be made neutral by a partly filled plane, or with a warning of a field, did no better than predicting no change, and those with a gap of over 6 eV were about 1.2 eV off. The work and the dipole are unchecked. About a fifth of the library was added after this comparison: most of its magnets, ordered alloys and semimetals, every crystal of over 24 atoms, and those with Pr, Nd or a noble gas.", "properties": {"valence offset": {"bar": "missed, with a mean error in a change of 0.92 eV, against a bar of 0.35 and 1.76 for predicting no change", "least_change_taken_as_resolved": "0.95 eV"}, "conduction offset": {"bar": "missed, with a mean error in a change of 0.70 eV, against a bar of 0.35 and 1.42 for predicting no change", "least_change_taken_as_resolved": "0.95 eV"}}}, "known_limit": "Our DFT code often warns that a k-mesh, which is shifted off Γ, lacks the crystal's symmetry. For 107 bulk crystals with that warning, the HSE06 gaps were within 0.1 eV of VASP's. Its effect on the slabs is untested.", "warnings": ["Nothing tests how far the two crystals would react in time, or whether this interface could be grown. Other faces, endings or oxygen contents can give very different values."], "caution": "Some of these results are doubtful; see the notes after them.", "substrate": {"formula": "NaInSe2", "space_group": "R-3m", "lattice_lengths_A": [3.979, 3.979, 20.692], "face": "(10-14)", "cells_in_the_ending": 1, "outer_planes_before_relaxing": "NaInSe₂, NaInSe₂ at 3.0 Å", "on_the_relaxed_bare_face": "each element's outermost atom lies at a depth of 0.0 Å for Se, 0.2 Å for Na and 0.5 Å for In", "hse06_gap_eV": 1.78, "r2scan_rvv10_gap_without_spin_orbit_coupling_eV": 1.46, "spin_orbit_coupling_included": true, "bare_ionisation_energy_eV": 5.6, "bare_electron_affinity_eV": 3.82}, "film": {"formula": "Cu2SiSe3", "space_group": "Cc", "lattice_lengths_A": [6.653, 11.686, 6.659], "face": "(010)", "cells_in_the_ending": 1, "outer_planes_before_relaxing": "CuSiSe₂, Cu₂Se₂ at 2.0 Å", "on_the_relaxed_bare_face": "each element's outermost atom lies at a depth of 0.0 Å for Se, 0.8 Å for Cu and 0.8 Å for Si", "note": "The lattice lengths are the unstrained crystal's, and the bare levels the strained film's.", "hse06_gap_eV": 1.41, "r2scan_rvv10_gap_without_spin_orbit_coupling_eV": 0.71, "spin_orbit_coupling_included": true, "bare_ionisation_energy_eV": 5.53, "bare_electron_affinity_eV": 4.12}, "fit": "3 cells of Cu₂SiSe₃(010) on 4 of NaInSe₂(10-14), with [101] along [1-210], in 131.9 Å² and 272 atoms; the film is strained by +2.4% and +2.2% in the plane and −1.6% along its normal", "values": {"valence_offset_eV": 1.23, "conduction_offset_eV": 0.86, "work_of_separation_J_per_m2": 0.54, "shortest_distance_across_A": 2.35, "interface_dipole_eV": 1.16, "alignment": "staggered (type II), with the lower conduction edge in NaInSe₂ and the higher valence edge in Cu₂SiSe₃"}, "standard_errors": {"valence_offset_eV": 0.2, "conduction_offset_eV": 0.2, "interface_dipole_eV": 0.2}, "definitions": {"valence_offset_eV": "The film's valence edge less the substrate's.", "conduction_offset_eV": "The film's conduction edge less the substrate's.", "work_of_separation_J_per_m2": "The energy to part the interface into two relaxed slabs, with the film still strained.", "shortest_distance_across_A": "The shortest distance between an atom of the substrate and one of the film.", "interface_dipole_eV": "How far joining raises the film's levels against the substrate's, from where a common vacuum level puts them.", "standard_errors": "Rough allowances for tied endings, a field in a slab, charge in r²SCAN's bands or a semimetal's gap on the k-mesh. They aren't statistical, and leave out the method's own error."}, "search": ["the learned potential PET-MAD, with D3's dispersion, relaxed 32 placings, and has a work of separation of 0.60 J/m² for this one", "NaInSe₂ ends, before relaxing and in one cell of its face, in NaInSe₂, NaInSe₂ at 3.0 Å", "Cu₂SiSe₃ ends, before relaxing and in one cell of its face, in CuSiSe₂, Cu₂Se₂ at 2.0 Å"], "other_endings": [], "bonding": "shortest distance across 2.35 Å (Si–Se, the film's atom first); contacts within 1.17 times their covalent radii and 0.7 Å of both atoms' shortest: Si–Se 2.3 per nm² at 2.35–2.41 Å, Cu–Se 2.3 per nm² at 2.48–2.53 Å, Se–Na 1.5 per nm² at 2.71–2.72 Å, Se–In 3.0 per nm² at 2.72–2.86 Å", "structure": {"cell_A": [[-7.959, 0.0, 0.0], [-3.979, -16.576, 0.0], [0.0, 0.0, 57.6]], "symbols": "Se Na In Se Se Na In Se Se Na In Se Se Na In Se Se Na In Se Se Na In Se Se Na In Se Se Na In Se Se Na In Se Se Na In Se Se Na In Se Se Na In Se Se Na In Se Se Na In Se Se Na In Se Se Na In Se Se Na In Se Se Na In Se Se Na In Se Se Na In Se Se Na In Se Se Na In Se Se Na In Se Se Na In Se Se Na In Se Se Na In Se Se Na In Se Se Na In Se Se Na In Se Se Na In Se Se Na In Se Se Na In Se Se Se Si Cu Se Cu Cu Se Cu Si Se Se Se Se Si Cu Se Cu Cu Se Cu Si Se Se Se Se Si Cu Se Cu Cu Se Cu Si Se Se Se Se Si Cu Se Cu Cu Se Cu Si Se Se Se Se Si Cu Se Cu Cu Se Cu Si Se Se Se Se Si Cu Se Cu Cu Se Cu Si Se Se Se Se Si Cu Se Cu Cu Se Cu Si Se Se Se Se Si Cu Se Cu Cu Se Cu Si Se Se Se Se Si Cu Se Cu Cu Se Cu Si Se Se Se Se Si Cu Se Cu Cu Se Cu Si Se Se Se Se Si Cu Se Cu Cu Se Cu Si Se Se Se Se Si Cu Se Cu Cu Se Cu Si Se Se", "substrate_atoms": 128, "positions_from_the_learned_potential_A": [[-7.95, -2.87, 6.71], [-5.96, -5.15, 6.93], [-5.96, -1.13, 7.21], [-3.98, -7.46, 7.04], [-5.97, -0.98, 9.86], [-7.96, -3.21, 9.75], [-7.96, -7.32, 9.8], [-5.97, -5.42, 9.91], [-7.96, -7.33, 12.59], [-5.97, -1.27, 12.69], [-5.97, -5.41, 12.69], [-3.98, -3.49, 12.79], [-5.97, -5.42, 15.46], [-7.96, -7.64, 15.56], [-7.96, -3.5, 15.56], [-5.97, -1.58, 15.66], [-7.96, -3.51, 18.33], [-5.97, -5.73, 18.43], [-5.97, -1.59, 18.43], [-3.98, -7.95, 18.53], [-5.97, -1.6, 21.2], [-7.96, -3.82, 21.3], [-7.96, -7.97, 21.3], [-5.97, -6.04, 21.39], [-7.97, -7.98, 24.01], [-5.97, -1.94, 24.06], [-5.96, -6.05, 24.05], [-3.98, -4.04, 24.21], [-5.96, -6.08, 26.67], [-7.83, -8.09, 27.14], [-8.03, -4.31, 26.89], [-5.95, -2.55, 27.76], [-3.97, -2.87, 6.71], [-1.98, -5.15, 6.93], [-1.98, -1.13, 7.21], [-7.96, -7.46, 7.04], [-1.99, -0.98, 9.86], [-3.98, -3.21, 9.75], [-3.98, -7.32, 9.8], [-1.99, -5.42, 9.91], [-3.98, -7.33, 12.59], [-1.99, -1.27, 12.69], [-1.99, -5.41, 12.69], [-7.96, -3.49, 12.79], [-1.99, -5.42, 15.46], [-3.98, -7.64, 15.56], [-3.98, -3.5, 15.56], [-1.99, -1.58, 15.66], [-3.98, -3.51, 18.33], [-1.99, -5.73, 18.43], [-1.99, -1.59, 18.43], [-7.96, -7.95, 18.53], [-1.99, -1.6, 21.2], [-3.98, -3.82, 21.3], [-3.98, -7.97, 21.3], [-1.99, -6.04, 21.39], [-3.97, -7.99, 24.01], [-1.99, -1.95, 24.19], [-1.99, -6.07, 24.08], [-7.95, -4.05, 24.21], [-2.0, -6.2, 26.74], [-4.11, -8.11, 27.12], [-3.9, -4.31, 26.9], [-1.98, -2.51, 27.48], [-7.95, -11.16, 6.71], [-5.96, -13.44, 6.93], [-5.96, -9.42, 7.21], [-3.98, -15.75, 7.04], [-5.97, -9.27, 9.86], [-7.96, -11.5, 9.75], [-7.96, -15.61, 9.8], [-5.97, -13.71, 9.91], [-7.96, -15.62, 12.59], [-5.97, -9.55, 12.69], [-5.97, -13.7, 12.69], [-3.98, -11.77, 12.79], [-5.97, -13.71, 15.46], [-7.96, -15.93, 15.56], [-7.96, -11.79, 15.56], [-5.97, -9.86, 15.66], [-7.96, -11.8, 18.33], [-5.97, -14.02, 18.43], [-5.97, -9.88, 18.43], [-3.98, -16.24, 18.53], [-5.97, -9.89, 21.2], [-7.96, -12.11, 21.3], [-7.96, -16.25, 21.3], [-5.97, -14.33, 21.39], [-7.96, -16.2, 24.2], [-5.97, -10.12, 24.15], [-5.97, -14.29, 24.05], [-4.0, -12.42, 24.47], [-5.97, -14.14, 27.58], [-3.89, -0.29, 27.0], [-7.96, -12.21, 27.28], [-5.98, -10.31, 27.08], [-3.97, -11.16, 6.71], [-9.94, -13.44, 6.93], [-9.94, -9.42, 7.21], [-7.96, -15.75, 7.04], [-9.95, -9.27, 9.86], [-3.98, -11.5, 9.75], [-3.98, -15.61, 9.8], [-9.95, -13.71, 9.91], [-3.98, -15.62, 12.59], [-9.95, -9.55, 12.69], [-9.95, -13.7, 12.69], [-7.96, -11.77, 12.79], [-9.95, -13.71, 15.46], [-3.98, -15.93, 15.56], [-3.98, -11.79, 15.56], [-9.95, -9.86, 15.66], [-3.98, -11.8, 18.33], [-9.95, -14.02, 18.43], [-9.95, -9.88, 18.43], [-7.96, -16.24, 18.53], [-9.95, -9.89, 21.2], [-3.98, -12.11, 21.3], [-3.98, -16.25, 21.3], [-9.95, -14.33, 21.39], [-3.99, -16.19, 24.21], [-9.95, -10.12, 24.11], [-9.95, -14.28, 24.21], [-7.94, -12.43, 24.47], [-9.96, -14.01, 27.33], [-8.01, -0.28, 27.04], [-3.99, -12.2, 27.26], [-9.94, -9.99, 27.2], [-9.81, -8.19, 50.89], [-6.06, -8.24, 50.75], [-7.95, -7.27, 50.09], [-3.92, -7.38, 49.99], [-7.94, -5.4, 48.85], [-9.96, -9.46, 48.84], [-2.01, -4.05, 48.74], [-8.0, -10.96, 48.64], [-8.08, -6.77, 46.89], [-3.88, -6.78, 46.84], [-2.08, -8.17, 46.81], [-5.92, -8.11, 46.77], [-7.92, -10.88, 44.94], [-8.04, -5.42, 44.88], [-1.89, -4.04, 44.88], [-10.05, -9.55, 44.87], [-6.01, -8.21, 43.07], [-4.04, -6.85, 43.02], [-8.02, -6.85, 42.94], [-2.03, -8.21, 42.89], [-2.09, -4.02, 41.09], [-9.85, -9.56, 41.08], [-8.04, -10.94, 41.08], [-7.92, -5.36, 41.03], [-1.96, -8.12, 39.19], [-6.05, -8.18, 39.13], [-7.86, -6.8, 39.13], [-4.08, -6.79, 39.12], [-8.0, -5.45, 37.32], [-10.0, -9.61, 37.27], [-2.05, -4.09, 37.19], [-8.0, -10.97, 37.14], [-8.06, -6.79, 35.34], [-3.88, -6.8, 35.33], [-2.07, -8.18, 35.33], [-5.93, -8.12, 35.28], [-7.95, -10.8, 33.51], [-8.06, -5.48, 33.33], [-1.88, -4.04, 33.36], [-2.29, -9.14, 33.11], [-6.01, -8.3, 31.4], [-4.02, -6.91, 31.4], [-7.95, -6.86, 31.3], [-1.99, -8.21, 30.93], [-2.01, -3.74, 29.65], [-9.96, -10.07, 29.53], [-8.03, -11.25, 29.86], [-7.89, -5.09, 29.61], [-5.83, -13.71, 50.89], [-10.04, -13.76, 50.75], [-3.97, -12.79, 50.09], [-7.9, -12.91, 49.99], [-3.96, -10.93, 48.85], [-5.98, -14.99, 48.84], [-5.99, -9.58, 48.74], [-4.02, -16.48, 48.64], [-4.1, -12.29, 46.89], [-7.86, -12.3, 46.84], [-6.06, -13.7, 46.81], [-9.9, -13.64, 46.77], [-3.95, -16.4, 44.94], [-4.06, -10.95, 44.88], [-5.87, -9.56, 44.88], [-6.07, -15.07, 44.87], [-9.99, -13.74, 43.07], [-8.01, -12.38, 43.02], [-4.04, -12.38, 42.94], [-6.01, -13.74, 42.89], [-6.07, -9.55, 41.09], [-5.87, -15.09, 41.08], [-4.06, -16.47, 41.08], [-3.94, -10.88, 41.03], [-5.94, -13.64, 39.19], [-10.03, -13.71, 39.13], [-3.88, -12.33, 39.13], [-8.06, -12.31, 39.12], [-4.02, -10.97, 37.32], [-6.02, -15.14, 37.27], [-6.03, -9.62, 37.19], [-4.02, -16.5, 37.14], [-4.08, -12.31, 35.34], [-7.86, -12.32, 35.33], [-6.05, -13.7, 35.33], [-9.91, -13.64, 35.28], [-3.94, -16.38, 33.51], [-4.01, -10.81, 33.48], [-5.89, -9.55, 33.33], [-6.06, -15.09, 33.41], [-9.98, -13.81, 31.63], [-8.01, -12.54, 31.87], [-3.99, -12.53, 31.86], [-5.98, -13.72, 31.51], [-5.97, -9.94, 29.56], [-5.98, -15.15, 29.72], [-4.07, -16.38, 29.72], [-3.92, -11.26, 29.84], [-5.83, -2.66, 50.89], [-2.08, -2.71, 50.75], [-3.97, -1.74, 50.09], [-7.9, -1.86, 49.99], [-7.94, -16.45, 48.85], [-5.98, -3.94, 48.84], [-9.97, -15.1, 48.74], [-4.02, -5.43, 48.64], [-4.1, -1.24, 46.89], [-7.86, -1.25, 46.84], [-6.06, -2.65, 46.81], [-1.94, -2.59, 46.77], [-3.95, -5.35, 44.94], [-8.04, -16.47, 44.88], [-9.85, -15.09, 44.88], [-6.07, -4.02, 44.87], [-2.03, -2.69, 43.07], [-8.01, -1.32, 43.02], [-4.04, -1.33, 42.94], [-6.01, -2.69, 42.89], [-10.05, -15.07, 41.09], [-5.87, -4.04, 41.08], [-4.06, -5.42, 41.08], [-7.92, -16.41, 41.03], [-5.94, -2.59, 39.19], [-2.07, -2.66, 39.13], [-3.88, -1.27, 39.13], [-8.06, -1.26, 39.12], [-8.0, -16.5, 37.32], [-6.02, -4.09, 37.27], [-10.01, -15.14, 37.19], [-4.02, -5.45, 37.14], [-4.08, -1.26, 35.34], [-7.86, -1.27, 35.33], [-6.05, -2.65, 35.33], [-1.95, -2.59, 35.28], [-3.94, -5.41, 33.39], [-8.02, -16.45, 33.48], [-9.83, -15.12, 33.43], [-6.1, -4.08, 33.38], [-2.02, -2.56, 31.67], [-7.98, -1.27, 31.59], [-3.99, -1.25, 31.54], [-5.97, -2.53, 31.57], [-9.96, -15.08, 29.53], [-5.97, -3.84, 29.74], [-4.08, -5.13, 29.67], [-7.89, -16.37, 29.67]], "relaxed_positions_A": [[-7.95, -2.87, 6.71], [-5.96, -5.15, 6.93], [-5.96, -1.13, 7.21], [-3.98, -7.46, 7.04], [-5.97, -0.98, 9.86], [-7.96, -3.21, 9.75], [-7.96, -7.32, 9.8], [-5.97, -5.42, 9.91], [-7.96, -7.33, 12.59], [-5.97, -1.27, 12.69], [-5.97, -5.41, 12.69], [-3.98, -3.49, 12.79], [-5.97, -5.42, 15.46], [-7.96, -7.64, 15.56], [-7.96, -3.5, 15.56], [-5.97, -1.58, 15.66], [-7.96, -3.51, 18.33], [-5.97, -5.73, 18.43], [-5.97, -1.59, 18.43], [-3.98, -7.95, 18.53], [-5.97, -1.6, 21.2], [-7.96, -3.82, 21.3], [-7.96, -7.97, 21.3], [-5.97, -6.04, 21.39], [-7.97, -8.0, 23.98], [-5.97, -1.98, 24.11], [-5.97, -6.1, 24.06], [-3.99, -4.08, 24.2], [-5.96, -6.16, 26.65], [-7.85, -7.99, 27.77], [-8.02, -4.35, 26.9], [-5.96, -2.57, 27.72], [-3.97, -2.87, 6.71], [-1.98, -5.15, 6.93], [-1.98, -1.13, 7.21], [-7.96, -7.46, 7.04], [-1.99, -0.98, 9.86], [-3.98, -3.21, 9.75], [-3.98, -7.32, 9.8], [-1.99, -5.42, 9.91], [-3.98, -7.33, 12.59], [-1.99, -1.27, 12.69], [-1.99, -5.41, 12.69], [-7.96, -3.49, 12.79], [-1.99, -5.42, 15.46], [-3.98, -7.64, 15.56], [-3.98, -3.5, 15.56], [-1.99, -1.58, 15.66], [-3.98, -3.51, 18.33], [-1.99, -5.73, 18.43], [-1.99, -1.59, 18.43], [-7.96, -7.95, 18.53], [-1.99, -1.6, 21.2], [-3.98, -3.82, 21.3], [-3.98, -7.97, 21.3], [-1.99, -6.04, 21.39], [-3.97, -8.01, 23.97], [-1.99, -1.99, 24.29], [-1.99, -6.11, 24.09], [-7.95, -4.08, 24.2], [-2.0, -6.24, 26.73], [-4.1, -8.01, 27.74], [-3.92, -4.35, 26.91], [-1.99, -2.53, 27.45], [-7.95, -11.16, 6.71], [-5.96, -13.44, 6.93], [-5.96, -9.42, 7.21], [-3.98, -15.75, 7.04], [-5.97, -9.27, 9.86], [-7.96, -11.5, 9.75], [-7.96, -15.61, 9.8], [-5.97, -13.71, 9.91], [-7.96, -15.62, 12.59], [-5.97, -9.55, 12.69], [-5.97, -13.7, 12.69], [-3.98, -11.77, 12.79], [-5.97, -13.71, 15.46], [-7.96, -15.93, 15.56], [-7.96, -11.79, 15.56], [-5.97, -9.86, 15.66], [-7.96, -11.8, 18.33], [-5.97, -14.02, 18.43], [-5.97, -9.88, 18.43], [-3.98, -16.24, 18.53], [-5.97, -9.89, 21.2], [-7.96, -12.11, 21.3], [-7.96, -16.25, 21.3], [-5.97, -14.33, 21.39], [-7.96, -16.22, 24.17], [-5.97, -10.09, 24.2], [-5.97, -14.29, 24.1], [-4.01, -12.43, 24.42], [-5.97, -14.13, 27.55], [-3.9, -0.27, 26.99], [-7.94, -12.17, 27.27], [-5.99, -10.26, 27.07], [-3.97, -11.16, 6.71], [-9.94, -13.44, 6.93], [-9.94, -9.42, 7.21], [-7.96, -15.75, 7.04], [-9.95, -9.27, 9.86], [-3.98, -11.5, 9.75], [-3.98, -15.61, 9.8], [-9.95, -13.71, 9.91], [-3.98, -15.62, 12.59], [-9.95, -9.55, 12.69], [-9.95, -13.7, 12.69], [-7.96, -11.77, 12.79], [-9.95, -13.71, 15.46], [-3.98, -15.93, 15.56], [-3.98, -11.79, 15.56], [-9.95, -9.86, 15.66], [-3.98, -11.8, 18.33], [-9.95, -14.02, 18.43], [-9.95, -9.88, 18.43], [-7.96, -16.24, 18.53], [-9.95, -9.89, 21.2], [-3.98, -12.11, 21.3], [-3.98, -16.25, 21.3], [-9.95, -14.33, 21.39], [-3.98, -16.21, 24.18], [-9.95, -10.12, 24.18], [-9.95, -14.28, 24.31], [-7.94, -12.43, 24.43], [-9.96, -14.0, 27.3], [-8.01, -0.26, 27.03], [-4.01, -12.16, 27.26], [-9.95, -9.95, 27.18], [-9.82, -8.19, 50.9], [-6.06, -8.23, 50.76], [-7.95, -7.26, 50.1], [-3.93, -7.38, 50.0], [-7.94, -5.4, 48.86], [-9.96, -9.46, 48.86], [-2.01, -4.05, 48.75], [-8.0, -10.95, 48.65], [-8.08, -6.76, 46.9], [-3.89, -6.77, 46.85], [-2.09, -8.17, 46.82], [-5.93, -8.11, 46.78], [-7.93, -10.88, 44.95], [-8.04, -5.42, 44.89], [-1.89, -4.04, 44.89], [-10.06, -9.55, 44.88], [-6.02, -8.21, 43.08], [-4.04, -6.85, 43.03], [-8.02, -6.85, 42.95], [-2.04, -8.21, 42.9], [-2.09, -4.02, 41.1], [-9.86, -9.56, 41.09], [-8.04, -10.94, 41.09], [-7.93, -5.35, 41.04], [-1.96, -8.11, 39.2], [-6.05, -8.18, 39.14], [-7.86, -6.8, 39.14], [-4.09, -6.78, 39.13], [-8.01, -5.45, 37.33], [-10.01, -9.61, 37.28], [-2.05, -4.09, 37.2], [-8.01, -10.97, 37.15], [-8.06, -6.78, 35.35], [-3.89, -6.8, 35.34], [-2.08, -8.18, 35.34], [-5.94, -8.12, 35.29], [-7.95, -10.8, 33.49], [-8.06, -5.47, 33.34], [-1.88, -4.03, 33.37], [-2.13, -9.31, 33.18], [-6.01, -8.28, 31.39], [-4.02, -6.9, 31.39], [-7.98, -6.87, 31.34], [-2.01, -8.26, 30.98], [-2.0, -3.77, 29.66], [-9.97, -10.09, 29.52], [-8.03, -11.26, 29.85], [-7.9, -5.13, 29.61], [-5.84, -13.71, 50.9], [-10.04, -13.76, 50.76], [-3.97, -12.79, 50.1], [-7.91, -12.9, 50.0], [-3.96, -10.92, 48.86], [-5.98, -14.99, 48.86], [-5.99, -9.58, 48.75], [-4.02, -16.48, 48.65], [-4.11, -12.29, 46.9], [-7.86, -12.3, 46.85], [-6.07, -13.69, 46.82], [-9.91, -13.64, 46.78], [-3.95, -16.4, 44.95], [-4.06, -10.94, 44.89], [-5.87, -9.56, 44.89], [-6.08, -15.07, 44.88], [-10.0, -13.73, 43.08], [-8.02, -12.37, 43.03], [-4.04, -12.38, 42.95], [-6.02, -13.73, 42.9], [-6.07, -9.55, 41.1], [-5.88, -15.08, 41.09], [-4.06, -16.47, 41.09], [-3.95, -10.88, 41.04], [-5.94, -13.64, 39.2], [-10.03, -13.71, 39.14], [-3.88, -12.32, 39.14], [-8.07, -12.31, 39.13], [-4.03, -10.97, 37.33], [-6.03, -15.14, 37.28], [-6.03, -9.61, 37.2], [-4.03, -16.5, 37.15], [-4.08, -12.31, 35.35], [-7.87, -12.32, 35.34], [-6.05, -13.7, 35.34], [-9.92, -13.64, 35.29], [-3.94, -16.38, 33.5], [-4.01, -10.83, 33.47], [-5.87, -9.54, 33.35], [-6.03, -15.12, 33.44], [-9.99, -13.82, 31.62], [-8.02, -12.54, 31.84], [-4.0, -12.54, 31.84], [-6.0, -13.75, 31.51], [-5.97, -9.92, 29.58], [-5.99, -15.16, 29.73], [-4.08, -16.39, 29.71], [-3.93, -11.28, 29.83], [-5.84, -2.66, 50.9], [-2.08, -2.71, 50.76], [-3.97, -1.74, 50.1], [-7.91, -1.85, 50.0], [-7.94, -16.45, 48.86], [-5.98, -3.94, 48.86], [-9.97, -15.1, 48.75], [-4.02, -5.43, 48.65], [-4.11, -1.24, 46.9], [-7.86, -1.25, 46.85], [-6.07, -2.64, 46.82], [-1.95, -2.58, 46.78], [-3.95, -5.35, 44.95], [-8.04, -16.47, 44.89], [-9.85, -15.09, 44.89], [-6.08, -4.02, 44.88], [-2.04, -2.68, 43.08], [-8.02, -1.32, 43.03], [-4.04, -1.33, 42.95], [-6.02, -2.68, 42.9], [-10.05, -15.07, 41.1], [-5.88, -4.03, 41.09], [-4.06, -5.41, 41.09], [-7.93, -16.4, 41.04], [-5.94, -2.59, 39.2], [-2.07, -2.65, 39.14], [-3.88, -1.27, 39.14], [-8.07, -1.26, 39.13], [-8.01, -16.5, 37.33], [-6.03, -4.08, 37.28], [-10.01, -15.14, 37.2], [-4.03, -5.45, 37.15], [-4.08, -1.26, 35.35], [-7.87, -1.27, 35.34], [-6.05, -2.65, 35.34], [-1.96, -2.59, 35.29], [-3.94, -5.41, 33.39], [-8.01, -16.45, 33.48], [-9.83, -15.12, 33.44], [-6.07, -4.1, 33.4], [-2.03, -2.55, 31.66], [-7.98, -1.27, 31.58], [-4.02, -1.25, 31.53], [-5.98, -2.54, 31.57], [-9.96, -15.1, 29.53], [-5.98, -3.84, 29.75], [-4.07, -5.14, 29.65], [-7.9, -16.39, 29.65]], "largest_force_eV_per_A": 0.078}, "notes_on_the_results": {"warnings": ["In r²SCAN's narrower gaps the two crystals' bands overlap, so charge that passes between them may make the offsets too small."]}, "run_times": ["structure search with the learned potential PET-MAD and D3 (272 atoms): 586 s on 16 vCPUs (AMD EPYC).", "r²SCAN+rVV10 potentials and edges of a bulk crystal in our DFT code, 2 runs (4 to 12 atoms): 10 to 14 s each on 16 vCPUs (AMD EPYC).", "HSE06 band edges of a bulk crystal in our DFT code, 2 runs (4 to 12 atoms): 7 to 31 s each on 16 vCPUs (AMD EPYC).", "r²SCAN+rVV10 relaxation of a slab in our DFT code, 3 runs (128 to 272 atoms): 116 to 3,137 s each on 16 vCPUs (AMD EPYC).", "r²SCAN+rVV10 single point of a slab in our DFT code (272 atoms): 638 s on 60 vCPUs (Intel Xeon).", "r²SCAN+rVV10 single point of a slab in our DFT code, 2 runs (128 to 144 atoms): 245 to 313 s each on 16 vCPUs (Intel Xeon)."]}